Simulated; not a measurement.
{"series": "Local modes of O on a site of P paired with another defect, in zinc-blende GaP", "what_changes": "the partner, with the pair's charge", "about": "These values are gathered from the members' own records, and the series may have further members that aren't given here. A pair of members is compared in the methods that have both. The methods disagree on it if two put it in opposite orders, each by more than any stated margin, and it's otherwise too close to tell if one is within that margin. Signs are counted likewise. A percentage is null where the mean size is within the margin. Agreement between methods doesn't show that they're right.", "quantities": [{"quantity": "the harmonic wavenumber of the highest local vibrational mode of the defect's light atoms and their neighbours, in cm⁻¹", "methods_and_checks": ["Plane-wave PAW DFT in VASP, by finite displacements, in cells of 64 to 224 sites. Each method relaxes the defect itself, on one fixed lattice. A mode counts as local only outside the host's phonon bands, so a defect with none may still vibrate faster than one whose mode lies in a gap between them. Another method's value is for the mode that is highest in r²SCAN, though it may not be that method's own highest. It's r²SCAN's value times their ratio, which may be from a smaller cell or fewer k-points. A small v is a vacancy. For modes of heavier atoms, r²SCAN passed a check against 45 measured lines in semiconductors, with none in an oxide. It found no mode for one. Its harmonic values of the rest were 2.0% off on average and 9% at worst, and its changes between defects in one host were 8% off, with the right sign in 269 of the 270 that were over 3%. HSE06 was about 2% off, and PBEsol and RPBE 3 to 4% too low."], "members": [{"member": "O_P–v_Ga(-2)", "note": "In r²SCAN it lies 10% above the host's phonon bands. The light atom with the largest share is O (85%), which is nearest to Ga at 2.00 Å and Ga at 2.00 Å.", "r²SCAN": 438.0, "HSE06": 445.0, "PBEsol": 429.0, "RPBE": 429.0}, {"member": "O_P–v_Ga(0)", "note": "In r²SCAN it lies 12% above the host's phonon bands. The light atom with the largest share is O (86%), which is nearest to Ga at 2.00 Å and Ga at 2.00 Å.", "r²SCAN": 444.0, "HSE06": 442.0, "PBEsol": 434.0, "RPBE": 421.0}, {"member": "O_P–O_P(+2)", "note": "In r²SCAN it lies 15% above the host's phonon bands. The light atom with the largest share is O (44%), which is nearest to Ga at 1.99 Å and Ga at 2.03 Å.", "r²SCAN": 459.0, "HSE06": 456.0, "PBEsol": 435.0, "RPBE": 419.0}, {"member": "O_P–O_P(-2)", "note": "In r²SCAN it lies 53% above the host's phonon bands. The light atom with the largest share is O (87%), which is nearest to Ga at 1.88 Å and Ga at 1.98 Å.", "r²SCAN": 608.0, "HSE06": 608.0, "PBEsol": 574.0, "RPBE": 571.0}, {"member": "Mg_Ga–O_P(-1)", "note": "In r²SCAN it lies 27% above the host's phonon bands. The light atom with the largest share is O (74%), which is nearest to Ga at 1.94 Å and Ga at 1.94 Å.", "r²SCAN": 503.0, "HSE06": 503.0}, {"member": "Mg_Ga–O_P(-2)", "note": "In r²SCAN it lies 42% above the host's phonon bands. The light atom with the largest share is O (89%), which is nearest to Ga at 1.90 Å and Ga at 1.90 Å.", "r²SCAN": 564.0, "HSE06": 564.0, "PBEsol": 524.0, "RPBE": 517.0}, {"member": "Mg_Ga–O_P(0)", "note": "In r²SCAN it lies 3% above the host's phonon bands, but so near them that the longest longitudinal optical waves, which the cell lacks, may reach it. The light atom with the largest share is O (53%), which is nearest to Mg at 2.09 Å and Ga at 2.15 Å.", "r²SCAN": 409.0, "HSE06": 405.0, "PBEsol": 405.0, "RPBE": 421.0}, {"member": "O_P–Si_Ga(0)", "note": "In r²SCAN it lies 123% above the host's phonon bands. The light atom with the largest share is O (66%), which is nearest to Si at 1.62 Å and Ga at 1.97 Å.", "r²SCAN": 886.0, "HSE06": 900.0, "PBEsol": 842.0, "RPBE": 834.0}, {"member": "O_P–Zn_Ga(0)", "note": "In r²SCAN it lies 5% above the host's phonon bands, but so near them that the longest longitudinal optical waves, which the cell lacks, may reach it. The light atom with the largest share is O (77%), which is nearest to Ga at 2.02 Å and Ga at 2.02 Å.", "r²SCAN": 419.0, "HSE06": 427.0, "PBEsol": 411.0, "RPBE": 402.0}, {"member": "Cd_Ga–O_P(-2)", "note": "In r²SCAN it lies 64% above the host's phonon bands. The light atom with the largest share is O (90%), which is nearest to Ga at 1.87 Å and Ga at 1.87 Å.", "r²SCAN": 651.0, "HSE06": 658.0, "PBEsol": 551.0, "RPBE": 567.0}, {"member": "Cd_Ga–O_P(0)", "note": "In r²SCAN it lies in the gap between the host's phonon bands, from 255 to 329 cm⁻¹. The light atom with the largest share is O (77%), which is nearest to Ga at 2.07 Å and Ga at 2.07 Å.", "r²SCAN": 291.0, "HSE06": 303.0, "PBEsol": 276.0, "RPBE": 284.0}], "agreement": {"margin": 10.0, "all methods": {"on_each_member's_sign": {"agree": 11, "disagree": 0}, "on_each_pair's_order": {"agree": 47, "disagree": 2, "too_close_to_tell": 6}}, "HSE06 against r²SCAN": {"on_each_member's_sign": {"agree": 11, "disagree": 0}, "on_each_pair's_order": {"agree": 53, "disagree": 0, "too_close_to_tell": 2}, "mean_difference": 3.55, "mean_absolute_difference_as_percent_of_the_mean_size": 1.0, "mean_absolute_difference_in_changes_between_members_as_percent_of_their_mean_size": 4.2}, "PBEsol against r²SCAN": {"on_each_member's_sign": {"agree": 10, "disagree": 0}, "on_each_pair's_order": {"agree": 40, "disagree": 1, "too_close_to_tell": 4}, "mean_difference": -28.8, "mean_absolute_difference_as_percent_of_the_mean_size": 5.6, "mean_absolute_difference_in_changes_between_members_as_percent_of_their_mean_size": 16.1}, "RPBE against r²SCAN": {"on_each_member's_sign": {"agree": 10, "disagree": 0}, "on_each_pair's_order": {"agree": 37, "disagree": 0, "too_close_to_tell": 8}, "mean_difference": -30.4, "mean_absolute_difference_as_percent_of_the_mean_size": 6.3, "mean_absolute_difference_in_changes_between_members_as_percent_of_their_mean_size": 17.3}}}]}